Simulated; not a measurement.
{"property": "energy of slip along a plane", "host": "Al", "host_structure": "fcc", "slip": "slip by 1/2[1 -1 0] on (1 1 0)", "series": ["The slip by 1/2[1 -1 0] on (1 1 0) in fcc crystals", "Slip in fcc Al"], "definition": "It's the generalised stacking-fault energy: the excess over the perfect crystal, for each unit of area, as the crystal above a plane slips on that below. Its highest value is the unstable fault energy, and isn't a dislocation's Peierls barrier. On the straight path the atoms and the cell relax only along the normal. Its second half mirrors its first. No atom relaxes along the vector, and the plane keeps its smallest cell, so a lower route may exist.", "method": "r²SCAN, with plane waves and PAW, in a leaning periodic cell of 16 atoms with no vacuum, and one slip plane in its 23 Å. The learned potential PET-MAD mapped 121 shifts, up to 1.0 Å to either side of the straight path. It found no route over 4% lower, and r²SCAN's top fell by under 2% when it was shaken and freed sideways. The plane waves faded out smoothly about a cutoff of 300 eV, with Gaussian smearing of 0.2 eV, and energies are taken to zero width. It was relaxed on 23×17×3 (generalised) k-points, and its energy is on 43×30×6 (generalised). The DFT code's search for lower electronic states ran on each final structure, and included magnetic ones. PBEsol, RPBE and LDA repeated the highest points as single points on r²SCAN's structures, at 300, 300 and 300 eV. The structures were scaled by 1.005 for PBEsol, 1.018 for RPBE and 0.997 for LDA, which brings the pure host to that functional's own volume. There is no spin–orbit coupling, and no vibration or temperature. Neighbours are listed out to 3.45 Å, or to 1.22 times the nearest one's distance if that is more.", "known_errors": "The energy of slip hasn't been checked against measurements. Cells half as long again moved six curves' tops by 0.3% on average. A search on a wider grid, with about four times the points, found no lower unbroken path for any of 20 curves drawn at random.", "geometry_r2SCAN": {"vector_in_the_printed_cells_ang": [2.825, 0.0, 0.0], "its_length_ang": 2.825, "gap_between_the_atomic_planes_ang": 1.412}, "straight_path": {"highest_energy_mJ_per_m2": {"r2SCAN": 640, "PBEsol": 499, "RPBE": 446, "LDA": 492}, "agreement": "The methods agree on the sign. They span 194, or 37% of their mean size.", "its_share_of_the_vector": 0.5, "steepest_slope_r2SCAN_GPa": 7.46, "curve_r2SCAN": {"share_of_the_vector": [0.1, 0.2, 0.3, 0.4, 0.5], "energy_mJ_per_m2": [82.0, 274, 469, 598, 640], "restoring_stress_GPa": [5.48, 7.46, 6.0, 3.04, 0.0], "expansion_along_the_normal_ang": [0.01, 0.05, 0.12, 0.19, 0.22], "shortest_distance_across_the_plane_ang": ["Al–Al 2.71", "Al–Al 2.66", "Al–Al 2.65", "Al–Al 2.66", "Al–Al 2.66"]}, "at_the_highest_point_r2SCAN": {"on_the_coarser_mesh_mJ_per_m2": 653, "nearest_inequivalent_atoms": [{"element": "Al", "height_ang": -5.04, "neighbours_ang": "4 Al at 2.810, 2 Al at 2.825, 5 Al at 2.833, 1 Al at 2.861"}, {"element": "Al", "height_ang": -3.66, "neighbours_ang": "1 Al at 2.778, 5 Al at 2.810, 2 Al at 2.825, 4 Al at 2.859"}, {"element": "Al", "height_ang": -2.18, "neighbours_ang": "4 Al at 2.770, 2 Al at 2.825, 5 Al at 2.859, 2 Al at 3.373"}, {"element": "Al", "height_ang": -0.88, "neighbours_ang": "2 Al at 2.664, 4 Al at 2.770, 1 Al at 2.778, 2 Al at 2.825, 2 Al at 3.373"}], "cell_ang": [[2.825, 0.0, 0.0], [0.0, 3.995, 0.0], [-1.412, 0.0, 22.818]], "atoms_ang": ["Al 1.412 1.997 0.598", "Al 0.000 0.000 2.007", "Al 1.412 1.997 3.423", "Al 0.000 0.000 4.829", "Al 1.412 1.997 6.258", "Al 0.000 0.000 7.640", "Al 1.412 1.997 9.118", "Al 0.000 0.000 10.418", "Al 0.000 1.997 12.181", "Al 1.412 0.000 13.481", "Al 0.000 1.997 14.959", "Al 1.412 0.000 16.341", "Al 0.000 1.997 17.770", "Al 1.412 0.000 19.176", "Al 0.000 1.997 20.592", "Al 1.412 0.000 22.001"]}}, "perfect_crystal_r2SCAN": {"space_group": "Fm-3m (225)", "unstrained_cell_to_which_the_indices_refer": {"a_ang": 3.995, "b_ang": 3.995, "c_ang": 3.995, "alpha": 90.0, "beta": 90.0, "gamma": 90.0}, "bulk_modulus_at_fixed_shape_and_sites_GPa": 92, "atoms": [{"element": "Al", "neighbours_ang": "12 Al at 2.825"}]}, "run_times": ["r²SCAN relaxation of the perfect crystal, in the DFT code (1 atoms): 9 s on 8 vCPUs (AMD EPYC).", "a search of paths of slip on the learned potential PET-MAD (9 atoms): 21 s on 16 vCPUs (Intel Xeon).", "r²SCAN single points of the perfect crystal, in the DFT code (16 atoms): 96 s on 8 vCPUs (AMD EPYC).", "r²SCAN relaxations and single points along a slip, in the DFT code, 2 runs (16 atoms): 167 to 458 s each on 16 vCPUs (AMD EPYC).", "PBEsol search for the perfect crystal's volume, in the DFT code (1 atoms): 4 s on 8 vCPUs (AMD EPYC).", "PBEsol single points on r²SCAN's structures, in the DFT code (16 atoms): 61 s on 16 vCPUs (AMD EPYC).", "RPBE search for the perfect crystal's volume, in the DFT code (1 atoms): 5 s on 8 vCPUs (AMD EPYC).", "RPBE single points on r²SCAN's structures, in the DFT code (16 atoms): 60 s on 16 vCPUs (AMD EPYC).", "LDA search for the perfect crystal's volume, in the DFT code (1 atoms): 4 s on 8 vCPUs (AMD EPYC).", "LDA single points on r²SCAN's structures, in the DFT code (16 atoms): 53 s on 16 vCPUs (AMD EPYC)."]}